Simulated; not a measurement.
{"material": "R-3 In₆WO₁₂(0001) on Cmce KO(111)", "family": "junctions of semiconductors and insulators", "design": {"substrate": "KO", "film": "In6WO12", "fit": 1}, "method": "One abrupt interface between two stoichiometric slabs in vacuum, at 0 K, with the film strained to the substrate. Indices are on the axes of each space group's standard setting. Each crystal was relaxed beforehand in r²SCAN+rVV10 in VASP. The learned potential PET-MAD ranked its faces and endings, and with D3 chose the arrangement, and but for magnetic metals and some other magnets set the film's thinning and inner displacements and each slab's far face, which DFT holds as they are. r²SCAN+rVV10 in our DFT code (PAW, 480 eV, dipole correction) relaxed up to 6 Å on each side of the interface, and the same atoms of each slab alone, for up to three pairs of endings. The values are those of the pair with the highest work of separation less the cost of its two cuts, which is the potential's less what the bare slabs gain in DFT. Band edges are those of the unstrained bulk crystals in HSE06, plus any spin–orbit shift from r²SCAN in VASP, lined up by the atoms' potentials in each slab's middle, and followed to the interface along any field there.", "check_against_measurements": {"summary": "The valence offsets were compared with published measurements on 103 pairs, whatever face was measured, and the conduction offsets on 40, many of them derived from measured gaps. They were 0.91 and 0.93 eV off (root mean square). Half of the valence offsets were within 0.38 eV, but 19 missed by over 1 eV, and the worst by 3.9 eV. Sorted afterwards, those with a face that is said to be made neutral by a partly filled plane, or with a warning of a field, did no better than predicting no change, and those with a gap of over 6 eV were about 1.2 eV off. The work and the dipole are unchecked. About a fifth of the library was added after this comparison: most of its magnets, ordered alloys and semimetals, every crystal of over 24 atoms, and those with Pr, Nd or a noble gas.", "properties": {"valence offset": {"bar": "missed, with a mean error in a change of 0.92 eV, against a bar of 0.35 and 1.76 for predicting no change", "least_change_taken_as_resolved": "0.95 eV"}, "conduction offset": {"bar": "missed, with a mean error in a change of 0.70 eV, against a bar of 0.35 and 1.42 for predicting no change", "least_change_taken_as_resolved": "0.95 eV"}}}, "warnings": ["Nothing tests how far the two crystals would react in time, or whether this interface could be grown. Other faces, endings or oxygen contents can give very different values."], "caution": "Some of these results are doubtful; see the notes after them.", "substrate": {"formula": "KO", "space_group": "Cmce", "lattice_lengths_A": [6.664, 6.911, 6.423], "face": "(111)", "cells_in_the_ending": 1, "outer_planes_before_relaxing": "K, KO at 0.7 Å, O₂ at 1.3 Å, KO at 1.9 Å", "on_the_relaxed_bare_face": "each element's outermost atom lies at a depth of 0.0 Å for K and 0.6 Å for O", "hse06_gap_eV": 4.24, "r2scan_rvv10_gap_without_spin_orbit_coupling_eV": 2.93, "spin_orbit_coupling_included": false, "bare_ionisation_energy_eV": 3.02, "bare_electron_affinity_eV": -1.21}, "film": {"formula": "In6WO12", "space_group": "R-3", "lattice_lengths_A": [9.497, 9.497, 8.948], "face": "(0001)", "cells_in_the_ending": 1, "outer_planes_before_relaxing": "O₃, O₃ at 0.5 Å, In₃W at 0.9 Å, In₃ at 1.3 Å", "on_the_relaxed_bare_face": "each element's outermost atom lies at a depth of 0.0 Å for O, 0.8 Å for W and 0.8 Å for In", "note": "The lattice lengths are the unstrained crystal's, and the bare levels the strained film's.", "hse06_gap_eV": 3.72, "r2scan_rvv10_gap_without_spin_orbit_coupling_eV": 2.7, "spin_orbit_coupling_included": true, "bare_ionisation_energy_eV": 8.09, "bare_electron_affinity_eV": 4.37}, "fit": "1 cell of In₆WO₁₂(0001) on 2 of KO(111), with [2-1-10] along [10-1], in 77.0 Å² and 213 atoms; the film is strained by +1.4% and −2.8% in the plane and +0.8% along its normal", "values": {"valence_offset_eV": -2.96, "conduction_offset_eV": -3.48, "work_of_separation_J_per_m2": 0.48, "shortest_distance_across_A": 2.64, "interface_dipole_eV": 2.11, "alignment": "staggered (type II), with the lower conduction edge in In₆WO₁₂ and the higher valence edge in KO"}, "standard_errors": {"valence_offset_eV": 0.2, "conduction_offset_eV": 0.2, "interface_dipole_eV": 0.2}, "definitions": {"valence_offset_eV": "The film's valence edge less the substrate's.", "conduction_offset_eV": "The film's conduction edge less the substrate's.", "work_of_separation_J_per_m2": "The energy to part the interface into two relaxed slabs, with the film still strained.", "shortest_distance_across_A": "The shortest distance between an atom of the substrate and one of the film.", "interface_dipole_eV": "How far joining raises the film's levels against the substrate's, from where a common vacuum level puts them.", "standard_errors": "Rough allowances for tied endings, a field in a slab, charge in r²SCAN's bands or a semimetal's gap on the k-mesh. They aren't statistical, and leave out the method's own error."}, "search": ["the learned potential PET-MAD, with D3's dispersion, relaxed 32 placings, and has a work of separation of 0.80 J/m² for this one", "KO ends, before relaxing and in one cell of its face, in K, KO at 0.7 Å, O₂ at 1.3 Å, KO at 1.9 Å", "In₆WO₁₂ ends, before relaxing and in one cell of its face, in O₃, O₃ at 0.5 Å, In₃W at 0.9 Å, In₃ at 1.3 Å"], "other_endings": [], "bonding": "shortest distance across 2.64 Å (O–K, the film's atom first); contacts within 1.17 times their covalent radii and 0.7 Å of both atoms' shortest: O–K 7.8 per nm² at 2.64–3.05 Å, In–K 2.6 per nm² at 3.45–3.56 Å", "structure": {"cell_A": [[4.625, 8.017, 0.0], [-4.975, 8.017, 0.0], [0.0, 0.0, 53.76]], "symbols": "K K O O O O K K K K O O O O K K K K O O O O K K K K O O O O K K K K O O O O K K K K O O O O K K K K O O O O K K K K O O O O K K K K O O O O K K K K O O O O K K O O O O O O In In In W In In In O O O O O O O O O O O O In In In W In In In O O O O O O O O O O O O In In In W In In In O O O O O O O O O O O O In In In W In In In O O O O O O O O O O O O In In In W In In In O O O O O O O O O O O O In In In W In In In O O O O O O O O O O O O In In In W In In In O O O O O O", "substrate_atoms": 80, "positions_from_the_learned_potential_A": [[-1.16, 11.92, 6.92], [2.19, 7.41, 7.44], [1.42, 4.81, 7.48], [-1.15, 9.55, 8.07], [-0.27, 8.33, 8.21], [2.27, 5.03, 8.71], [-3.56, 10.45, 8.74], [-0.28, 14.0, 9.43], [-1.07, 9.03, 10.65], [2.34, 4.49, 11.34], [-3.45, 9.95, 11.35], [3.83, 6.65, 11.87], [-0.08, 5.43, 12.02], [-2.57, 10.15, 12.56], [1.42, 7.58, 12.56], [0.01, 3.06, 13.26], [-1.06, 14.17, 14.48], [-2.47, 9.64, 15.18], [1.52, 7.08, 15.19], [-0.97, 11.79, 15.72], [0.09, 2.56, 15.87], [2.4, 7.28, 16.4], [1.6, 4.71, 16.4], [-4.79, 8.2, 17.1], [-0.89, 11.3, 18.33], [2.5, 6.77, 19.02], [1.7, 4.2, 19.03], [-0.79, 8.92, 19.56], [0.08, 7.71, 19.69], [-2.38, 12.42, 20.21], [-3.23, 9.87, 20.32], [0.22, 5.34, 20.96], [-0.8, 8.33, 22.27], [-2.33, 11.87, 22.98], [-3.21, 9.3, 22.92], [-0.82, 13.97, 23.27], [0.27, 4.8, 23.49], [-2.36, 9.49, 24.13], [1.73, 6.93, 24.56], [0.22, 2.41, 24.85], [-0.99, 3.9, 6.92], [-2.61, 7.41, 7.44], [1.24, 12.83, 7.48], [3.65, 9.55, 8.07], [-0.09, 0.32, 8.21], [-2.53, 5.03, 8.71], [1.24, 10.45, 8.74], [-0.1, 5.98, 9.43], [3.73, 9.03, 10.65], [-2.46, 4.49, 11.34], [1.35, 9.95, 11.35], [-0.97, 6.65, 11.87], [-0.26, 13.44, 12.02], [2.23, 10.15, 12.56], [-3.38, 7.58, 12.56], [-0.16, 11.07, 13.26], [-0.89, 6.15, 14.48], [2.33, 9.64, 15.18], [-3.28, 7.08, 15.19], [-0.79, 3.78, 15.72], [-0.08, 10.57, 15.87], [-2.4, 7.28, 16.4], [1.42, 12.73, 16.4], [0.01, 8.2, 17.1], [-0.71, 3.28, 18.33], [-2.3, 6.77, 19.02], [1.52, 12.22, 19.03], [4.01, 8.92, 19.56], [-4.71, 7.72, 19.67], [-2.21, 4.41, 20.21], [1.57, 9.87, 20.31], [0.02, 13.36, 20.88], [3.99, 8.31, 22.19], [-2.14, 3.91, 23.02], [1.61, 9.25, 22.9], [-0.55, 6.01, 23.37], [0.07, 12.81, 23.35], [2.55, 9.49, 24.03], [-3.21, 6.91, 24.34], [0.22, 10.51, 24.8], [-1.34, 5.0, 46.83], [0.9, 11.46, 46.84], [-3.84, 6.26, 46.83], [-0.15, 1.94, 46.47], [-2.46, 11.92, 46.4], [-1.9, 8.71, 46.36], [-0.9, 10.61, 45.88], [-3.91, 8.25, 45.99], [0.36, 3.87, 45.91], [-2.96, 4.88, 46.01], [-0.65, 7.29, 45.49], [2.64, 9.55, 45.51], [3.11, 5.66, 45.48], [3.68, 7.63, 45.38], [0.87, 5.86, 45.31], [0.6, 9.11, 45.31], [-0.09, 12.58, 44.76], [-2.41, 6.25, 44.64], [-1.9, 3.55, 44.74], [-1.5, 10.3, 43.79], [-3.83, 8.76, 43.88], [0.95, 3.48, 43.83], [-0.29, 7.35, 43.31], [2.53, 9.2, 43.32], [2.9, 5.92, 43.31], [3.98, 7.79, 42.95], [0.89, 5.54, 43.0], [0.35, 9.25, 42.99], [-3.13, 10.16, 42.75], [-0.6, 12.55, 42.63], [-2.2, 6.76, 42.57], [-1.63, 3.1, 42.61], [-0.98, 4.99, 42.19], [0.83, 11.12, 42.22], [0.41, 14.45, 42.2], [0.22, 1.92, 41.74], [-2.53, 11.58, 41.69], [-2.16, 8.87, 41.72], [3.34, 7.7, 40.81], [1.12, 6.04, 40.88], [0.75, 8.75, 40.84], [-0.41, 12.65, 40.34], [-2.23, 6.52, 40.33], [-1.83, 3.19, 40.34], [-0.78, 5.1, 39.95], [0.78, 10.84, 39.98], [0.2, 14.57, 39.98], [1.72, 7.48, 39.78], [-0.4, 1.83, 39.6], [-2.31, 12.13, 39.57], [-1.74, 8.41, 39.58], [-1.11, 10.32, 39.21], [-3.93, 8.43, 39.22], [0.65, 3.74, 39.22], [0.1, 7.26, 38.74], [2.33, 8.91, 38.68], [2.7, 6.2, 38.72], [-1.4, 5.03, 37.81], [1.0, 11.38, 37.87], [0.63, 14.1, 37.84], [-0.18, 1.96, 37.34], [-2.34, 11.87, 37.33], [-1.94, 8.54, 37.33], [-0.89, 10.45, 36.94], [-3.96, 8.17, 36.97], [0.44, 3.88, 36.97], [1.6, 12.82, 36.77], [-0.52, 7.18, 36.6], [2.54, 9.46, 36.57], [3.12, 5.73, 36.57], [3.74, 7.65, 36.2], [0.93, 5.76, 36.21], [0.53, 9.09, 36.21], [-0.01, 12.6, 35.73], [-2.42, 6.24, 35.67], [-2.04, 3.53, 35.71], [-1.51, 10.37, 34.8], [-3.74, 8.71, 34.86], [0.87, 3.41, 34.83], [-0.3, 7.31, 34.33], [2.52, 9.19, 34.32], [2.91, 5.87, 34.32], [3.97, 7.77, 33.94], [0.9, 5.5, 33.97], [0.32, 9.22, 33.97], [-3.14, 10.15, 33.76], [-0.64, 12.52, 33.59], [-2.2, 6.79, 33.56], [-1.62, 3.06, 33.56], [-1.0, 4.97, 33.2], [0.81, 11.1, 33.21], [0.42, 14.43, 33.2], [0.22, 1.92, 32.72], [-2.53, 11.58, 32.67], [-2.16, 8.87, 32.7], [3.39, 7.68, 31.72], [1.08, 6.04, 31.8], [0.88, 8.78, 31.79], [-0.44, 12.64, 31.32], [-2.24, 6.48, 31.27], [-1.83, 3.16, 31.32], [-0.81, 5.02, 30.93], [0.78, 10.9, 31.01], [0.22, 14.53, 30.94], [1.71, 7.46, 30.76], [-0.45, 1.71, 30.72], [-2.33, 12.06, 30.58], [-1.79, 8.38, 30.57], [-1.1, 10.26, 30.24], [-3.94, 8.44, 30.12], [0.64, 3.58, 30.18], [0.12, 7.42, 29.7], [2.53, 8.82, 29.55], [2.57, 6.07, 29.7], [-1.3, 5.03, 28.74], [1.03, 11.38, 28.9], [0.44, 14.06, 28.75], [0.02, 1.97, 27.63], [-2.25, 11.74, 28.21], [-1.97, 8.48, 28.23], [-0.75, 10.28, 28.11], [-4.02, 8.07, 27.97], [0.51, 3.93, 28.06], [1.56, 12.7, 27.56], [-0.51, 6.98, 27.68], [2.56, 9.33, 27.48], [3.28, 5.71, 27.7], [3.73, 7.58, 26.93], [1.07, 5.7, 27.09], [0.52, 8.93, 27.07], [-0.03, 12.56, 26.66], [-2.36, 6.18, 26.71], [2.43, 11.38, 26.64]], "relaxed_positions_A": [[-1.16, 11.92, 6.92], [2.19, 7.41, 7.44], [1.42, 4.81, 7.48], [-1.15, 9.55, 8.07], [-0.27, 8.33, 8.21], [2.27, 5.03, 8.71], [-3.56, 10.45, 8.74], [-0.28, 14.0, 9.43], [-1.07, 9.03, 10.65], [2.34, 4.49, 11.34], [-3.45, 9.95, 11.35], [3.83, 6.65, 11.87], [-0.08, 5.43, 12.02], [-2.57, 10.15, 12.56], [1.42, 7.58, 12.56], [0.01, 3.06, 13.26], [-1.06, 14.17, 14.48], [-2.47, 9.64, 15.18], [1.52, 7.08, 15.19], [-0.97, 11.79, 15.72], [0.09, 2.56, 15.87], [2.4, 7.28, 16.4], [1.6, 4.71, 16.4], [-4.79, 8.2, 17.1], [-0.89, 11.3, 18.33], [2.5, 6.77, 19.02], [1.7, 4.2, 19.03], [-0.79, 8.92, 19.56], [0.08, 7.71, 19.72], [-2.4, 12.42, 20.23], [-3.22, 9.86, 20.29], [0.2, 5.34, 20.92], [-0.76, 8.36, 22.24], [-2.32, 11.88, 22.9], [-3.18, 9.3, 22.95], [-0.79, 13.97, 23.31], [0.28, 4.82, 23.5], [-2.29, 9.53, 24.12], [1.76, 6.92, 24.48], [0.27, 2.43, 24.81], [-0.99, 3.9, 6.92], [-2.61, 7.41, 7.44], [1.24, 12.83, 7.48], [3.65, 9.55, 8.07], [-0.09, 0.32, 8.21], [-2.53, 5.03, 8.71], [1.24, 10.45, 8.74], [-0.1, 5.98, 9.43], [3.73, 9.03, 10.65], [-2.46, 4.49, 11.34], [1.35, 9.95, 11.35], [-0.97, 6.65, 11.87], [-0.26, 13.44, 12.02], [2.23, 10.15, 12.56], [-3.38, 7.58, 12.56], [-0.16, 11.07, 13.26], [-0.89, 6.15, 14.48], [2.33, 9.64, 15.18], [-3.28, 7.08, 15.19], [-0.79, 3.78, 15.72], [-0.08, 10.57, 15.87], [-2.4, 7.28, 16.4], [1.42, 12.73, 16.4], [0.01, 8.2, 17.1], [-0.71, 3.28, 18.33], [-2.3, 6.77, 19.02], [1.52, 12.22, 19.03], [4.01, 8.92, 19.56], [-4.72, 7.71, 19.7], [-2.22, 4.4, 20.23], [1.58, 9.86, 20.3], [0.0, 13.36, 20.85], [4.02, 8.33, 22.19], [-2.12, 3.89, 22.95], [1.65, 9.23, 22.98], [-0.55, 6.0, 23.39], [0.1, 12.82, 23.36], [2.59, 9.51, 24.11], [-3.13, 6.92, 24.27], [0.2, 10.51, 24.76], [-1.34, 5.02, 46.81], [0.9, 11.47, 46.81], [-3.84, 6.27, 46.8], [-0.15, 1.96, 46.44], [-2.46, 11.94, 46.37], [-1.91, 8.73, 46.34], [-0.9, 10.62, 45.85], [-3.91, 8.27, 45.96], [0.36, 3.88, 45.89], [-2.97, 4.9, 45.99], [-0.66, 7.3, 45.46], [2.63, 9.56, 45.48], [3.11, 5.67, 45.45], [3.68, 7.64, 45.35], [0.87, 5.88, 45.29], [0.6, 9.13, 45.28], [-0.09, 12.59, 44.73], [-2.42, 6.26, 44.62], [-1.91, 3.56, 44.72], [-1.5, 10.31, 43.76], [-3.83, 8.77, 43.86], [0.95, 3.5, 43.8], [-0.3, 7.36, 43.28], [2.53, 9.21, 43.29], [2.9, 5.93, 43.28], [3.98, 7.81, 42.92], [0.88, 5.55, 42.97], [0.35, 9.27, 42.97], [-3.13, 10.17, 42.72], [-0.61, 12.57, 42.61], [-2.2, 6.78, 42.54], [-1.63, 3.12, 42.58], [-0.98, 5.01, 42.16], [0.83, 11.13, 42.19], [0.4, 14.46, 42.17], [0.22, 1.93, 41.72], [-2.54, 11.6, 41.66], [-2.16, 8.89, 41.7], [3.34, 7.71, 40.79], [1.12, 6.05, 40.85], [0.75, 8.77, 40.82], [-0.42, 12.66, 40.32], [-2.23, 6.54, 40.31], [-1.83, 3.21, 40.31], [-0.78, 5.12, 39.92], [0.78, 10.86, 39.95], [0.2, 14.58, 39.95], [1.72, 7.49, 39.75], [-0.41, 1.85, 39.58], [-2.32, 12.14, 39.55], [-1.74, 8.42, 39.55], [-1.12, 10.33, 39.18], [-3.93, 8.44, 39.19], [0.65, 3.76, 39.19], [0.1, 7.27, 38.71], [2.32, 8.93, 38.65], [2.7, 6.21, 38.69], [-1.4, 5.04, 37.78], [1.0, 11.4, 37.84], [0.63, 14.11, 37.81], [-0.18, 1.98, 37.31], [-2.34, 11.88, 37.3], [-1.95, 8.55, 37.3], [-0.9, 10.46, 36.92], [-3.96, 8.18, 36.95], [0.43, 3.89, 36.95], [1.6, 12.84, 36.74], [-0.52, 7.19, 36.57], [2.54, 9.47, 36.54], [3.12, 5.75, 36.54], [3.74, 7.66, 36.18], [0.93, 5.77, 36.19], [0.53, 9.1, 36.18], [-0.01, 12.62, 35.7], [-2.42, 6.25, 35.65], [-2.05, 3.54, 35.68], [-1.52, 10.38, 34.77], [-3.74, 8.73, 34.83], [0.86, 3.42, 34.8], [-0.3, 7.32, 34.3], [2.51, 9.21, 34.29], [2.91, 5.88, 34.3], [3.96, 7.79, 33.91], [0.9, 5.51, 33.94], [0.32, 9.23, 33.94], [-3.14, 10.16, 33.74], [-0.64, 12.54, 33.56], [-2.2, 6.8, 33.53], [-1.62, 3.08, 33.54], [-1.0, 4.99, 33.17], [0.81, 11.12, 33.18], [0.41, 14.45, 33.18], [0.22, 1.93, 32.7], [-2.54, 11.6, 32.64], [-2.16, 8.89, 32.67], [3.39, 7.69, 31.72], [1.08, 6.06, 31.81], [0.89, 8.8, 31.8], [-0.44, 12.64, 31.32], [-2.25, 6.5, 31.27], [-1.82, 3.17, 31.31], [-0.8, 5.05, 30.88], [0.79, 10.9, 30.97], [0.2, 14.53, 30.89], [1.71, 7.48, 30.73], [-0.45, 1.74, 30.65], [-2.32, 12.06, 30.53], [-1.8, 8.38, 30.51], [-1.09, 10.27, 30.22], [-3.95, 8.44, 30.11], [0.64, 3.61, 30.17], [0.12, 7.42, 29.7], [2.51, 8.82, 29.53], [2.59, 6.08, 29.7], [-1.29, 5.06, 28.73], [1.04, 11.38, 28.88], [0.42, 14.07, 28.74], [-0.02, 1.97, 27.7], [-2.26, 11.75, 28.22], [-1.97, 8.49, 28.22], [-0.75, 10.3, 28.07], [-4.01, 8.06, 27.92], [0.5, 3.94, 28.03], [1.56, 12.71, 27.53], [-0.5, 7.01, 27.63], [2.57, 9.31, 27.37], [3.27, 5.72, 27.67], [3.75, 7.58, 26.9], [1.08, 5.72, 27.08], [0.51, 8.93, 27.06], [-0.05, 12.53, 26.67], [-2.4, 6.21, 26.71], [2.44, 11.41, 26.62]], "largest_force_eV_per_A": 0.057}, "notes_on_the_results": {"warnings": ["The slab of In₆WO₁₂ carries a field, by which its levels are put 0.26 eV lower at the interface than in its middle. The values are less sure for that.", "In r²SCAN's narrower gaps the two crystals' bands overlap, so charge that passes between them may make the offsets too small."]}, "run_times": ["structure search with the learned potential PET-MAD and D3 (213 atoms): 566 s on 16 vCPUs (Intel Xeon).", "r²SCAN+rVV10 potentials and edges of a bulk crystal in our DFT code, 2 runs (8 to 19 atoms): 4 to 9 s each on 16 vCPUs (AMD EPYC, Intel Xeon).", "HSE06 band edges of a bulk crystal in our DFT code (8 atoms): 7 s on 16 vCPUs (AMD EPYC).", "HSE06 band edges of a bulk crystal in our DFT code (19 atoms): 12 s on 60 vCPUs (AMD EPYC).", "r²SCAN+rVV10 relaxation of a slab in our DFT code, 3 runs (80 to 213 atoms): 56 to 642 s each on 16 vCPUs (AMD EPYC).", "r²SCAN+rVV10 single point of a slab in our DFT code (213 atoms): 419 s on 60 vCPUs (Intel Xeon).", "r²SCAN+rVV10 single point of a slab in our DFT code, 2 runs (80 to 133 atoms): 68 to 185 s each on 16 vCPUs (AMD EPYC)."]}